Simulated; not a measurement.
{"material": "I-42d CuInSe₂(101) on R-3c Al₂O₃(01-12)", "family": "junctions of semiconductors and insulators", "design": {"substrate": "Al2O3", "film": "CuInSe2", "fit": 1}, "method": "One abrupt interface between two stoichiometric slabs in vacuum, at 0 K, with the film strained to the substrate. Indices are on the axes of each space group's standard setting. Each crystal was relaxed beforehand in r²SCAN+rVV10 in VASP. The learned potential PET-MAD ranked its faces and endings, and with D3 chose the arrangement, and but for magnetic metals and some other magnets set the film's thinning and inner displacements and each slab's far face, which DFT holds as they are. r²SCAN+rVV10 in our DFT code (PAW, 480 eV, dipole correction) relaxed up to 6 Å on each side of the interface, and the same atoms of each slab alone, for up to three pairs of endings. The values are those of the pair with the highest work of separation less the cost of its two cuts, which is the potential's less what the bare slabs gain in DFT. Band edges are those of the unstrained bulk crystals in HSE06, plus any spin–orbit shift from r²SCAN in VASP, lined up by the atoms' potentials in each slab's middle, and followed to the interface along any field there.", "check_against_measurements": {"summary": "The valence offsets were compared with published measurements on 103 pairs, whatever face was measured, and the conduction offsets on 40, many of them derived from measured gaps. They were 0.91 and 0.93 eV off (root mean square). Half of the valence offsets were within 0.38 eV, but 19 missed by over 1 eV, and the worst by 3.9 eV. Sorted afterwards, those with a face that is said to be made neutral by a partly filled plane, or with a warning of a field, did no better than predicting no change, and those with a gap of over 6 eV were about 1.2 eV off. The work and the dipole are unchecked. About a fifth of the library was added after this comparison: most of its magnets, ordered alloys and semimetals, every crystal of over 24 atoms, and those with Pr, Nd or a noble gas.", "properties": {"valence offset": {"bar": "missed, with a mean error in a change of 0.92 eV, against a bar of 0.35 and 1.76 for predicting no change", "least_change_taken_as_resolved": "0.95 eV"}, "conduction offset": {"bar": "missed, with a mean error in a change of 0.70 eV, against a bar of 0.35 and 1.42 for predicting no change", "least_change_taken_as_resolved": "0.95 eV"}}}, "known_limit": "Our DFT code often warns that a k-mesh, which is shifted off Γ, lacks the crystal's symmetry. For 107 bulk crystals with that warning, the HSE06 gaps were within 0.1 eV of VASP's. Its effect on the slabs is untested.", "warnings": ["Nothing tests how far the two crystals would react in time, or whether this interface could be grown. Other faces, endings or oxygen contents can give very different values."], "caution": "Some of these results are doubtful; see the notes after them.", "substrate": {"formula": "Al2O3", "space_group": "R-3c", "lattice_lengths_A": [4.749, 4.749, 12.952], "face": "(01-12)", "cells_in_the_ending": 1, "outer_planes_before_relaxing": "O₂, Al₂ at 0.4 Å, O₂ at 1.1 Å, Al₂ at 1.8 Å", "on_the_relaxed_bare_face": "each element's outermost atom lies at a depth of 0.0 Å for O and 0.4 Å for Al", "hse06_gap_eV": 8.2, "r2scan_rvv10_gap_without_spin_orbit_coupling_eV": 7.18, "spin_orbit_coupling_included": false, "bare_ionisation_energy_eV": 8.27, "bare_electron_affinity_eV": 0.07}, "film": {"formula": "CuInSe2", "space_group": "I-42d", "lattice_lengths_A": [5.786, 5.786, 11.613], "face": "(101)", "cells_in_the_ending": 1, "outer_planes_before_relaxing": "Se, In at 0.8 Å, Se at 1.5 Å, In at 2.1 Å", "on_the_relaxed_bare_face": "each element's outermost atom lies at a depth of 0.0 Å for Se, 1.4 Å for In and 3.3 Å for Cu", "note": "The lattice lengths are the unstrained crystal's, and the bare levels the strained film's.", "hse06_gap_eV": 0.74, "r2scan_rvv10_gap_without_spin_orbit_coupling_eV": 0.03, "spin_orbit_coupling_included": true, "bare_ionisation_energy_eV": 5.63, "bare_electron_affinity_eV": 4.89}, "fit": "2 cells of CuInSe₂(101) on 3 of Al₂O₃(01-12), with [1-1-1] along [20-2-1], in 72.9 Å² and 230 atoms; the film is strained by +0.3% and −3.2% in the plane and +1.8% along its normal", "values": {"valence_offset_eV": 3.0, "conduction_offset_eV": -4.45, "work_of_separation_J_per_m2": 0.46, "shortest_distance_across_A": 2.17, "interface_dipole_eV": 0.36, "alignment": "straddling (type I), with the lower conduction edge in CuInSe₂ and the higher valence edge in CuInSe₂"}, "standard_errors": {"work_of_separation_J_per_m2": 0.01, "valence_offset_eV": 0.03, "conduction_offset_eV": 0.03, "shortest_distance_across_A": 0.12}, "definitions": {"valence_offset_eV": "The film's valence edge less the substrate's.", "conduction_offset_eV": "The film's conduction edge less the substrate's.", "work_of_separation_J_per_m2": "The energy to part the interface into two relaxed slabs, with the film still strained.", "shortest_distance_across_A": "The shortest distance between an atom of the substrate and one of the film.", "interface_dipole_eV": "How far joining raises the film's levels against the substrate's, from where a common vacuum level puts them.", "standard_errors": "Rough allowances for tied endings, a field in a slab, charge in r²SCAN's bands or a semimetal's gap on the k-mesh. They aren't statistical, and leave out the method's own error."}, "search": ["the learned potential PET-MAD, with D3's dispersion, relaxed 32 placings of 2 pairs of endings, and has a work of separation of 0.45 J/m² for this one", "Al₂O₃ ends, before relaxing and in one cell of its face, in O₂, Al₂ at 0.4 Å, O₂ at 1.1 Å, Al₂ at 1.8 Å", "CuInSe₂ ends, before relaxing and in one cell of its face, in Se, In at 0.8 Å, Se at 1.5 Å, In at 2.1 Å"], "other_endings": ["in the same DFT with CuInSe₂ ending in Cu, Se at 0.6 Å, Cu at 1.3 Å, Se at 1.8 Å, which ranks 0.01 J/m² behind: valence offset +3.06 eV, conduction offset −4.40 eV, dipole +0.36 eV and work of separation 0.45 J/m², with a bare ionisation energy of 5.57 eV for CuInSe₂ and Cu–O nearest across (its joined cell's furthest atom, of Cu, moved 1.00 Å)", "another pair of endings ties with the first, in this ranking or in the potential's alone, so its values could have come first"], "bonding": "shortest distance across 2.17 Å (In–O, the film's atom first); contacts within 1.17 times their covalent radii and 0.7 Å of both atoms' shortest: In–O 1.4 per nm² at 2.17 Å, Se–Al 2.7 per nm² at 2.51–2.78 Å", "structure": {"cell_A": [[4.749, 5.115, 0.0], [-9.498, 5.115, 0.0], [0.0, 0.0, 57.6]], "symbols": "O O Al Al O O Al Al O O O O Al Al O O Al Al O O O O Al Al O O Al Al O O O O Al Al O O Al Al O O O O Al Al O O Al Al O O O O Al Al O O Al Al O O O O Al Al O O Al Al O O O O Al Al O O Al Al O O O O Al Al O O Al Al O O O O Al Al O O Al Al O O O O Al Al O O Al Al O O O O Al Al O O Al Al O O O O Al Al O O Al Al O O O O Al Al O O Al Al O O O O Al Al O O Al Al O O Cu Se Cu Se In Se In Se Cu Se Cu Se In Se In Se Cu Se Cu Se In Se In Se Cu Se Cu Se In Se In Se Cu Se Cu Se In Se In Se Cu Se Cu Se In Se In Se Cu Se Cu Se In Se In Se Cu Se Cu Se In Se In Se Cu Se Cu Se In Se In Se Cu Se Cu Se In Se In Se", "substrate_atoms": 150, "positions_from_the_learned_potential_A": [[-1.61, 6.13, 7.24], [-5.51, 3.57, 7.24], [-0.13, 5.24, 7.65], [-2.24, 7.79, 7.65], [-3.3, 9.27, 8.16], [-3.82, 6.71, 8.16], [-2.39, 5.59, 8.93], [-4.73, 8.15, 8.93], [-5.48, 4.85, 9.38], [-1.64, 7.41, 9.38], [-4.01, 8.23, 10.66], [-3.11, 5.68, 10.66], [-2.37, 7.46, 11.04], [-4.75, 4.91, 11.04], [-0.92, 6.35, 11.75], [-6.2, 3.79, 11.75], [-4.75, 7.79, 12.46], [-2.37, 5.23, 12.46], [-3.1, 7.02, 12.81], [-4.02, 9.58, 12.81], [-1.65, 5.32, 14.16], [-0.73, 7.88, 14.16], [-4.75, 4.55, 14.51], [-2.37, 7.11, 14.51], [-3.29, 8.55, 15.22], [-3.83, 6.0, 15.22], [-7.12, 4.88, 15.93], [-4.75, 7.44, 15.93], [-5.48, 4.11, 16.29], [-1.65, 6.67, 16.29], [-4.02, 7.53, 17.63], [-7.85, 4.97, 17.63], [-2.37, 6.76, 17.99], [-4.75, 4.2, 17.99], [-0.92, 5.64, 18.69], [-1.45, 8.2, 18.68], [-4.76, 7.08, 19.38], [-7.12, 4.53, 19.41], [-3.12, 6.31, 19.77], [-4.01, 8.87, 19.77], [-6.39, 4.58, 21.08], [-0.76, 7.12, 21.08], [-4.74, 3.89, 21.54], [-2.43, 6.41, 21.46], [-3.29, 7.81, 22.29], [-3.76, 5.31, 22.34], [-7.03, 4.19, 22.94], [-4.87, 6.76, 22.8], [-5.49, 3.32, 23.2], [-1.42, 5.85, 23.47], [-6.36, 6.13, 7.24], [-5.51, 8.69, 7.24], [-4.88, 5.24, 7.65], [-6.99, 7.79, 7.65], [1.44, 4.15, 8.16], [0.93, 1.6, 8.16], [-7.14, 5.59, 8.93], [0.02, 3.03, 8.93], [4.01, 4.85, 9.38], [-6.39, 7.41, 9.38], [0.74, 3.12, 10.66], [-7.86, 5.68, 10.66], [-7.12, 7.46, 11.04], [-4.75, 10.02, 11.04], [-5.67, 6.35, 11.75], [3.29, 3.79, 11.75], [0.0, 2.68, 12.46], [-7.12, 5.23, 12.46], [1.65, 1.91, 12.81], [0.73, 4.47, 12.81], [-6.4, 5.32, 14.16], [-5.48, 7.88, 14.16], [-4.75, 9.67, 14.51], [-7.12, 7.11, 14.51], [1.45, 3.44, 15.22], [-8.58, 6.0, 15.22], [2.37, 4.88, 15.93], [0.0, 2.32, 15.93], [-5.48, 9.23, 16.29], [-6.4, 6.67, 16.29], [0.73, 2.41, 17.63], [1.65, 4.97, 17.63], [-7.12, 6.76, 17.99], [-4.75, 9.32, 17.99], [-5.67, 5.64, 18.67], [-6.2, 8.2, 18.67], [0.01, 1.97, 19.38], [2.37, 4.52, 19.38], [-7.85, 6.32, 19.77], [0.73, 3.77, 19.77], [3.11, 4.58, 21.03], [-5.46, 7.12, 21.04], [-4.73, 8.96, 21.48], [-7.12, 6.37, 21.5], [1.47, 2.72, 22.24], [-8.57, 5.29, 22.21], [2.49, 4.21, 22.78], [-0.1, 1.63, 22.75], [-5.53, 8.42, 23.14], [-6.36, 5.88, 23.19], [-1.61, 1.02, 7.24], [-0.77, 3.57, 7.24], [-0.13, 0.12, 7.65], [-2.24, 2.68, 7.65], [-3.3, 4.15, 8.16], [0.93, 6.71, 8.16], [2.36, 5.59, 8.93], [-4.73, 3.03, 8.93], [-0.73, 4.85, 9.38], [-1.64, 2.29, 9.38], [-4.01, 3.12, 10.66], [1.64, 5.68, 10.66], [-2.37, 2.35, 11.04], [-0.0, 4.91, 11.04], [-0.92, 1.23, 11.75], [-1.45, 3.79, 11.75], [-4.75, 2.68, 12.46], [2.37, 5.23, 12.46], [-3.1, 1.91, 12.81], [-4.02, 4.47, 12.81], [3.1, 5.32, 14.16], [-0.73, 2.76, 14.16], [-0.0, 4.55, 14.51], [-2.37, 2.0, 14.51], [-3.29, 3.44, 15.22], [0.92, 6.0, 15.22], [-2.37, 4.88, 15.93], [0.0, 7.44, 15.93], [-0.73, 4.11, 16.29], [-1.65, 1.56, 16.29], [-4.02, 2.41, 17.63], [-3.1, 4.97, 17.63], [-2.37, 1.64, 17.99], [-0.0, 4.2, 17.99], [-0.92, 0.53, 18.67], [-1.46, 3.09, 18.68], [-0.0, 7.09, 19.41], [-2.37, 4.52, 19.42], [1.64, 6.32, 19.77], [-4.02, 3.76, 19.8], [-1.65, 4.64, 21.15], [-0.74, 2.05, 21.03], [0.02, 3.85, 21.5], [-2.37, 1.28, 21.47], [-3.3, 2.72, 22.22], [0.94, 5.29, 22.24], [-2.25, 4.13, 22.94], [-0.06, 6.79, 22.75], [-0.69, 3.3, 23.16], [3.15, 5.88, 23.14], [2.22, 4.26, 49.57], [-0.75, 7.35, 50.36], [-0.08, 2.97, 48.97], [-1.84, 1.16, 48.77], [0.37, 6.7, 48.13], [-0.69, 4.45, 47.29], [-3.17, 5.09, 46.7], [-4.39, 2.96, 45.89], [0.46, 3.55, 45.4], [-0.82, 1.65, 44.71], [-3.11, 2.02, 44.08], [0.51, 5.09, 43.55], [-1.92, 5.59, 42.76], [-3.06, 3.36, 42.07], [1.64, 4.07, 41.43], [0.38, 1.96, 40.61], [-1.9, 2.54, 40.13], [1.57, 5.75, 39.43], [-0.72, 6.12, 38.81], [-1.85, 4.07, 38.27], [2.84, 4.57, 37.48], [-0.67, 7.46, 36.8], [-0.72, 3.05, 36.15], [2.76, 6.06, 35.34], [0.48, 6.63, 34.85], [-0.8, 4.73, 34.16], [-3.09, 5.1, 33.53], [-4.21, 3.05, 33.0], [0.48, 3.55, 32.21], [-0.65, 1.32, 31.53], [-3.08, 2.04, 30.88], [0.37, 5.08, 30.09], [-1.92, 5.62, 29.5], [-3.12, 3.62, 28.87], [1.59, 4.28, 28.18], [-1.62, 7.18, 27.66], [-2.17, 2.01, 26.93], [1.47, 5.0, 25.91], [-1.08, 5.6, 25.6], [-2.93, 3.84, 25.33], [-4.9, 4.26, 49.57], [1.62, 2.24, 50.36], [-2.45, 8.08, 48.97], [-4.22, 6.27, 48.77], [-6.75, 6.7, 48.13], [-7.81, 4.45, 47.29], [3.96, 5.09, 46.7], [2.73, 2.96, 45.89], [-1.92, 8.67, 45.4], [-3.2, 6.76, 44.71], [-5.49, 7.14, 44.08], [-6.61, 5.09, 43.55], [-9.05, 5.59, 42.76], [-5.43, 8.47, 42.07], [-5.48, 4.07, 41.43], [-2.0, 7.07, 40.61], [-4.28, 7.65, 40.13], [-5.56, 5.75, 39.43], [-7.85, 6.12, 38.81], [-4.22, 9.18, 38.27], [-4.28, 4.57, 37.48], [1.71, 2.34, 36.8], [-3.09, 8.17, 36.15], [-4.36, 6.06, 35.34], [-6.64, 6.63, 34.85], [-7.92, 4.73, 34.16], [4.04, 5.1, 33.53], [-6.58, 8.17, 33.0], [-1.9, 8.67, 32.21], [-3.03, 6.44, 31.53], [-5.45, 7.15, 30.88], [-6.7, 5.02, 30.04], [-8.98, 5.57, 29.6], [-5.63, 8.85, 28.92], [-5.35, 4.26, 28.16], [0.23, 2.19, 27.99], [-4.06, 7.86, 27.08], [-5.15, 5.7, 26.24], [-7.57, 6.13, 26.54], [-3.96, 9.52, 25.13]], "relaxed_positions_A": [[-1.61, 6.13, 7.24], [-5.51, 3.57, 7.24], [-0.13, 5.24, 7.65], [-2.24, 7.79, 7.65], [-3.3, 9.27, 8.16], [-3.82, 6.71, 8.16], [-2.39, 5.59, 8.93], [-4.73, 8.15, 8.93], [-5.48, 4.85, 9.38], [-1.64, 7.41, 9.38], [-4.01, 8.23, 10.66], [-3.11, 5.68, 10.66], [-2.37, 7.46, 11.04], [-4.75, 4.91, 11.04], [-0.92, 6.35, 11.75], [-6.2, 3.79, 11.75], [-4.75, 7.79, 12.46], [-2.37, 5.23, 12.46], [-3.1, 7.02, 12.81], [-4.02, 9.58, 12.81], [-1.65, 5.32, 14.16], [-0.73, 7.88, 14.16], [-4.75, 4.55, 14.51], [-2.37, 7.11, 14.51], [-3.29, 8.55, 15.22], [-3.83, 6.0, 15.22], [-7.12, 4.88, 15.93], [-4.75, 7.44, 15.93], [-5.48, 4.11, 16.29], [-1.65, 6.67, 16.29], [-4.02, 7.53, 17.63], [-7.85, 4.97, 17.63], [-2.37, 6.76, 17.99], [-4.75, 4.2, 17.99], [-0.92, 5.64, 18.7], [-1.45, 8.19, 18.69], [-4.75, 7.08, 19.38], [-7.12, 4.53, 19.4], [-3.12, 6.31, 19.77], [-4.01, 8.86, 19.78], [-6.39, 4.58, 21.08], [-0.76, 7.11, 21.08], [-4.74, 3.89, 21.53], [-2.42, 6.4, 21.47], [-3.29, 7.81, 22.29], [-3.76, 5.31, 22.33], [-7.03, 4.19, 22.93], [-4.87, 6.76, 22.8], [-5.49, 3.31, 23.2], [-1.44, 5.86, 23.46], [-6.36, 6.13, 7.24], [-5.51, 8.69, 7.24], [-4.88, 5.24, 7.65], [-6.99, 7.79, 7.65], [1.44, 4.15, 8.16], [0.93, 1.6, 8.16], [-7.14, 5.59, 8.93], [0.02, 3.03, 8.93], [4.01, 4.85, 9.38], [-6.39, 7.41, 9.38], [0.74, 3.12, 10.66], [-7.86, 5.68, 10.66], [-7.12, 7.46, 11.04], [-4.75, 10.02, 11.04], [-5.67, 6.35, 11.75], [3.29, 3.79, 11.75], [0.0, 2.68, 12.46], [-7.12, 5.23, 12.46], [1.65, 1.91, 12.81], [0.73, 4.47, 12.81], [-6.4, 5.32, 14.16], [-5.48, 7.88, 14.16], [-4.75, 9.67, 14.51], [-7.12, 7.11, 14.51], [1.45, 3.44, 15.22], [-8.58, 6.0, 15.22], [2.37, 4.88, 15.93], [0.0, 2.32, 15.93], [-5.48, 9.23, 16.29], [-6.4, 6.67, 16.29], [0.73, 2.41, 17.63], [1.65, 4.97, 17.63], [-7.12, 6.76, 17.99], [-4.75, 9.32, 17.99], [-5.67, 5.64, 18.68], [-6.2, 8.2, 18.68], [0.01, 1.97, 19.38], [2.37, 4.52, 19.38], [-7.85, 6.31, 19.77], [0.73, 3.76, 19.78], [3.11, 4.58, 21.04], [-5.46, 7.11, 21.05], [-4.73, 8.95, 21.48], [-7.12, 6.37, 21.5], [1.47, 2.71, 22.24], [-8.57, 5.28, 22.21], [2.49, 4.21, 22.78], [-0.1, 1.63, 22.76], [-5.54, 8.41, 23.15], [-6.36, 5.88, 23.2], [-1.61, 1.02, 7.24], [-0.77, 3.57, 7.24], [-0.13, 0.12, 7.65], [-2.24, 2.68, 7.65], [-3.3, 4.15, 8.16], [0.93, 6.71, 8.16], [2.36, 5.59, 8.93], [-4.73, 3.03, 8.93], [-0.73, 4.85, 9.38], [-1.64, 2.29, 9.38], [-4.01, 3.12, 10.66], [1.64, 5.68, 10.66], [-2.37, 2.35, 11.04], [-0.0, 4.91, 11.04], [-0.92, 1.23, 11.75], [-1.45, 3.79, 11.75], [-4.75, 2.68, 12.46], [2.37, 5.23, 12.46], [-3.1, 1.91, 12.81], [-4.02, 4.47, 12.81], [3.1, 5.32, 14.16], [-0.73, 2.76, 14.16], [0.0, 4.55, 14.51], [-2.37, 2.0, 14.51], [-3.29, 3.44, 15.22], [0.92, 6.0, 15.22], [-2.37, 4.88, 15.93], [0.0, 7.44, 15.93], [-0.73, 4.11, 16.29], [-1.65, 1.56, 16.29], [-4.02, 2.41, 17.63], [-3.1, 4.97, 17.63], [-2.37, 1.64, 17.99], [0.0, 4.2, 17.99], [-0.92, 0.53, 18.68], [-1.46, 3.09, 18.69], [-0.0, 7.09, 19.4], [-2.37, 4.52, 19.42], [1.64, 6.32, 19.77], [-4.02, 3.76, 19.8], [-1.65, 4.63, 21.15], [-0.73, 2.04, 21.04], [0.02, 3.84, 21.5], [-2.36, 1.28, 21.47], [-3.3, 2.71, 22.22], [0.94, 5.28, 22.24], [-2.25, 4.13, 22.93], [-0.05, 6.79, 22.75], [-0.69, 3.3, 23.18], [3.15, 5.88, 23.15], [2.22, 4.26, 49.58], [-0.75, 7.36, 50.37], [-0.08, 2.97, 48.99], [-1.84, 1.16, 48.79], [0.37, 6.71, 48.15], [-0.69, 4.46, 47.3], [-3.16, 5.09, 46.71], [-4.39, 2.97, 45.9], [0.46, 3.56, 45.41], [-0.82, 1.65, 44.72], [-3.11, 2.03, 44.09], [0.51, 5.09, 43.56], [-1.92, 5.59, 42.77], [-3.05, 3.36, 42.09], [1.64, 4.08, 41.44], [0.38, 1.96, 40.62], [-1.9, 2.54, 40.14], [1.57, 5.75, 39.45], [-0.72, 6.12, 38.82], [-1.85, 4.07, 38.29], [2.84, 4.58, 37.5], [-0.67, 7.46, 36.82], [-0.72, 3.06, 36.17], [2.77, 6.06, 35.35], [0.49, 6.64, 34.87], [-0.79, 4.73, 34.17], [-3.08, 5.11, 33.55], [-4.21, 3.06, 33.02], [0.48, 3.56, 32.23], [-0.65, 1.33, 31.54], [-3.08, 2.04, 30.9], [0.37, 5.08, 30.1], [-1.92, 5.64, 29.51], [-3.11, 3.63, 28.89], [1.59, 4.27, 28.18], [-1.62, 7.19, 27.67], [-2.17, 2.02, 26.92], [1.45, 5.0, 25.91], [-1.1, 5.61, 25.59], [-2.95, 3.86, 25.33], [-4.9, 4.26, 49.58], [1.62, 2.24, 50.37], [-2.45, 8.09, 48.99], [-4.22, 6.28, 48.79], [-6.75, 6.71, 48.15], [-7.81, 4.46, 47.3], [3.96, 5.09, 46.71], [2.73, 2.97, 45.9], [-1.92, 8.67, 45.41], [-3.2, 6.77, 44.72], [-5.49, 7.14, 44.09], [-6.61, 5.09, 43.56], [-9.04, 5.59, 42.77], [-5.43, 8.48, 42.09], [-5.48, 4.08, 41.44], [-2.0, 7.08, 40.62], [-4.28, 7.66, 40.14], [-5.56, 5.75, 39.45], [-7.85, 6.12, 38.82], [-4.22, 9.19, 38.29], [-4.28, 4.58, 37.5], [1.71, 2.35, 36.82], [-3.09, 8.17, 36.17], [-4.36, 6.06, 35.35], [-6.64, 6.64, 34.87], [-7.92, 4.73, 34.17], [4.04, 5.11, 33.55], [-6.58, 8.17, 33.02], [-1.89, 8.67, 32.23], [-3.03, 6.44, 31.54], [-5.45, 7.16, 30.9], [-6.71, 5.02, 30.05], [-8.99, 5.6, 29.62], [-5.63, 8.87, 28.94], [-5.33, 4.25, 28.21], [0.24, 2.19, 27.98], [-4.06, 7.88, 27.1], [-5.16, 5.72, 26.3], [-7.59, 6.2, 26.44], [-3.99, 9.52, 25.11]], "largest_force_eV_per_A": 0.063}, "notes_on_the_results": {"warnings": ["r²SCAN all but closes CuInSe₂'s gap, so its edges are less sure."]}, "run_times": ["structure search with the learned potential PET-MAD and D3 (230 atoms): 854 s on 16 vCPUs (AMD EPYC).", "r²SCAN+rVV10 potentials and edges of a bulk crystal in our DFT code, 2 runs (8 to 10 atoms): 8 to 10 s each on 16 vCPUs (AMD EPYC).", "HSE06 band edges of a bulk crystal in our DFT code, 2 runs (8 to 10 atoms): 13 to 20 s each on 16 vCPUs (AMD EPYC, Intel Xeon).", "r²SCAN+rVV10 relaxation of a slab in our DFT code, 5 runs (80 to 230 atoms): 75 to 682 s each on 16 vCPUs (AMD EPYC, Intel Xeon).", "r²SCAN+rVV10 single point of a slab in our DFT code, 5 runs (80 to 230 atoms): 51 to 370 s each on 16 vCPUs (AMD EPYC, Intel Xeon)."]}